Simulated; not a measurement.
{"formula": "Y2RhIn", "space_group": "P4/mmm", "property": "Bader charges", "method": {"name": "r²SCAN, with Bader's analysis of the density", "program": "our DFT code", "known_error": "In our tests on over 100 crystals, our DFT code's and VASP's mean charges of an element differed by 0.01 e in the median, and by about 0.3 e at most, in perchlorates, where our DFT code's match a calculation with all the electrons."}, "notes": ["A Bader charge is not an oxidation state: in a salt it's usually smaller, and in an alloy it also counts how the atoms share the space.", "Our own script averages the atoms' charges, and gives any maximum of the density on a bond between two like atoms of a non-metal or metalloid to those atoms.", "Electrons between the atoms, as in an electride, count as an atom's unless the density has a maximum there."], "structure": {"cell": {"a": 3.456, "c": 7.827}, "sites": [["Y", "2g", 0, 0, 0.2143], ["Rh", "1c", 0.5, 0.5, 0], ["In", "1d", 0.5, 0.5, 0.5]], "relaxed_in": "r²SCAN", "starting_structure": "a guess, made by putting other elements into a structure that a learned potential had relaxed, and scaling its cell"}, "values": {"mean_charges_e": {"Y": 1.54, "Rh": -1.89, "In": -1.19}, "mean_basin_volumes_Å3": {"Y": 16.4, "Rh": 27.6, "In": 33.1}}, "ground_state": {"method": "r²SCAN", "program": "our DFT code", "energy_above_hull_meV_per_atom": 44, "magnetic_order": "none"}, "run_times": {"this_property": ["Our DFT code, r²SCAN single point with Bader charges (4 atoms, 2,250 k-points): 22 s on 4 vCPUs (AMD EPYC)."]}}